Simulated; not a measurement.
{"material": "P4₃2₁2 ZnP₂(001) on Fm-3m ZrO₂(110)", "family": "junctions of semiconductors and insulators", "design": {"substrate": "ZrO2 Fm-3m", "film": "ZnP2", "fit": 1}, "method": "One abrupt interface between two stoichiometric slabs in vacuum, at 0 K, with the film strained to the substrate. Indices are on the axes of each space group's standard setting. Each crystal was relaxed beforehand in r²SCAN+rVV10 in VASP. The learned potential PET-MAD ranked its faces and endings, and with D3 chose the arrangement, and but for magnetic metals and some other magnets set the film's thinning and inner displacements and each slab's far face, which DFT holds as they are. r²SCAN+rVV10 in our DFT code (PAW, 480 eV, dipole correction) relaxed up to 6 Å on each side of the interface, and the same atoms of each slab alone, for up to three pairs of endings. The values are those of the pair with the highest work of separation less the cost of its two cuts, which is the potential's less what the bare slabs gain in DFT. Band edges are those of the unstrained bulk crystals in HSE06, plus any spin–orbit shift from r²SCAN in VASP, lined up by the atoms' potentials in each slab's middle, and followed to the interface along any field there.", "check_against_measurements": {"summary": "The valence offsets were compared with published measurements on 103 pairs, whatever face was measured, and the conduction offsets on 40, many of them derived from measured gaps. They were 0.91 and 0.93 eV off (root mean square). Half of the valence offsets were within 0.38 eV, but 19 missed by over 1 eV, and the worst by 3.9 eV. Sorted afterwards, those with a face that is said to be made neutral by a partly filled plane, or with a warning of a field, did no better than predicting no change, and those with a gap of over 6 eV were about 1.2 eV off. The work and the dipole are unchecked. About a fifth of the library was added after this comparison: most of its magnets, ordered alloys and semimetals, every crystal of over 24 atoms, and those with Pr, Nd or a noble gas.", "properties": {"valence offset": {"bar": "missed, with a mean error in a change of 0.92 eV, against a bar of 0.35 and 1.76 for predicting no change", "least_change_taken_as_resolved": "0.95 eV"}, "conduction offset": {"bar": "missed, with a mean error in a change of 0.70 eV, against a bar of 0.35 and 1.42 for predicting no change", "least_change_taken_as_resolved": "0.95 eV"}}}, "known_limit": "Our DFT code often warns that a k-mesh, which is shifted off Γ, lacks the crystal's symmetry. For 107 bulk crystals with that warning, the HSE06 gaps were within 0.1 eV of VASP's. Its effect on the slabs is untested.", "warnings": ["Nothing tests how far the two crystals would react in time, or whether this interface could be grown. Other faces, endings or oxygen contents can give very different values."], "substrate": {"formula": "ZrO2", "space_group": "Fm-3m", "lattice_lengths_A": [5.081, 5.081, 5.081], "face": "(110)", "cells_in_the_ending": 1, "outer_planes_before_relaxing": "ZrO₂, ZrO₂ at 1.8 Å", "on_the_relaxed_bare_face": "each element's outermost atom lies at a depth of 0.0 Å for O and 0.3 Å for Zr", "hse06_gap_eV": 5.0, "r2scan_rvv10_gap_without_spin_orbit_coupling_eV": 3.89, "spin_orbit_coupling_included": true, "bare_ionisation_energy_eV": 6.52, "bare_electron_affinity_eV": 1.53}, "film": {"formula": "ZnP2", "space_group": "P4_32_12", "lattice_lengths_A": [5.037, 5.037, 18.366], "face": "(001)", "cells_in_the_ending": 1, "outer_planes_before_relaxing": "ZnP, P₂ at 1.4 Å, ZnP at 2.7 Å", "on_the_relaxed_bare_face": "each element's outermost atom lies at a depth of 0.0 Å for P and 0.4 Å for Zn", "note": "The lattice lengths are the unstrained crystal's, and the bare levels the strained film's.", "hse06_gap_eV": 2.12, "r2scan_rvv10_gap_without_spin_orbit_coupling_eV": 1.59, "spin_orbit_coupling_included": true, "bare_ionisation_energy_eV": 5.32, "bare_electron_affinity_eV": 3.2}, "fit": "3 cells of ZnP₂(001) on 4 of ZrO₂(110), with [110] along [1-10], in 73.0 Å² and 204 atoms; the film is strained by +0.9% and −4.9% in the plane and +1.6% along its normal", "values": {"valence_offset_eV": 2.66, "conduction_offset_eV": -0.21, "work_of_separation_J_per_m2": 0.86, "shortest_distance_across_A": 1.99, "interface_dipole_eV": 1.47, "alignment": "straddling (type I), with the lower conduction edge in ZnP₂ and the higher valence edge in ZnP₂"}, "standard_errors": {}, "definitions": {"valence_offset_eV": "The film's valence edge less the substrate's.", "conduction_offset_eV": "The film's conduction edge less the substrate's.", "work_of_separation_J_per_m2": "The energy to part the interface into two relaxed slabs, with the film still strained.", "shortest_distance_across_A": "The shortest distance between an atom of the substrate and one of the film.", "interface_dipole_eV": "How far joining raises the film's levels against the substrate's, from where a common vacuum level puts them."}, "search": ["the learned potential PET-MAD, with D3's dispersion, relaxed 32 placings, and has a work of separation of 1.02 J/m² for this one", "ZrO₂ ends, before relaxing and in one cell of its face, in ZrO₂, ZrO₂ at 1.8 Å", "ZnP₂ ends, before relaxing and in one cell of its face, in ZnP, P₂ at 1.4 Å, ZnP at 2.7 Å", "ZnP₂ is chiral, and the search may have laid it in either hand"], "other_endings": [], "bonding": "shortest distance across 1.99 Å (Zn–O, the film's atom first); contacts within 1.17 times their covalent radii and 0.7 Å of both atoms' shortest: Zn–O 5.5 per nm² at 1.99–2.19 Å, P–Zr 2.7 per nm² at 2.73–2.74 Å", "structure": {"cell_A": [[-7.185, 0.0, 0.0], [-3.593, -10.161, 0.0], [0.0, 0.0, 50.4]], "symbols": "Zr O O Zr O O Zr O O Zr O O Zr O O Zr O O Zr O O Zr O O Zr O O Zr O O Zr O O Zr O O Zr O O Zr O O Zr O O Zr O O Zr O O Zr O O Zr O O Zr O O Zr O O Zr O O Zr O O Zr O O Zr O O Zr O O Zr O O Zr O O Zr O O Zr O O Zr O O Zr O O Zr O O Zr O O Zr O O Zr O O Zr O O Zr O O Zr O O Zr O O Zr O O Zr O O Zr O O Zr O O Zn P P P P Zn Zn P P P P Zn Zn P P P P Zn Zn P P P P Zn Zn P P P P Zn Zn P P P P Zn Zn P P P P Zn Zn P P P P Zn Zn P P P P Zn Zn P P P P Zn Zn P P P P Zn Zn P P P P Zn", "substrate_atoms": 132, "positions_from_the_learned_potential_A": [[-7.18, -5.08, 6.96], [-5.39, -3.85, 6.69], [-5.39, -1.22, 6.69], [-5.39, -2.54, 8.35], [-7.18, -1.28, 8.53], [-7.18, -3.81, 8.53], [-7.19, -5.08, 10.4], [-5.39, -3.81, 10.32], [-5.39, -1.26, 10.32], [-5.39, -2.54, 12.11], [-7.19, -1.27, 12.11], [-7.19, -3.81, 12.11], [-7.19, -5.08, 13.91], [-5.39, -3.81, 13.91], [-5.39, -1.27, 13.91], [-5.39, -2.54, 15.7], [-7.19, -1.27, 15.7], [-7.19, -3.81, 15.7], [-7.19, -5.08, 17.5], [-5.39, -3.81, 17.5], [-5.39, -1.27, 17.5], [-5.39, -2.54, 19.3], [-7.19, -1.27, 19.3], [-7.19, -3.81, 19.3], [-7.22, -5.1, 21.03], [-5.32, -3.8, 21.21], [-5.43, -1.25, 21.01], [-5.33, -2.6, 22.92], [-6.96, -1.3, 23.03], [-7.34, -3.85, 22.82], [-7.14, -5.08, 24.5], [-5.45, -3.87, 24.48], [-5.09, -1.21, 25.11], [-3.59, -5.08, 6.96], [-1.8, -3.85, 6.69], [-1.8, -1.22, 6.69], [-1.79, -2.54, 8.35], [-3.59, -1.28, 8.53], [-3.59, -3.81, 8.53], [-3.59, -5.08, 10.4], [-1.8, -3.81, 10.32], [-1.8, -1.26, 10.32], [-1.8, -2.54, 12.11], [-3.59, -1.27, 12.11], [-3.59, -3.81, 12.11], [-3.59, -5.08, 13.91], [-1.8, -3.81, 13.91], [-1.8, -1.27, 13.91], [-1.8, -2.54, 15.7], [-3.59, -1.27, 15.7], [-3.59, -3.81, 15.7], [-3.59, -5.08, 17.5], [-1.8, -3.81, 17.5], [-1.8, -1.27, 17.5], [-1.8, -2.54, 19.3], [-3.59, -1.27, 19.3], [-3.59, -3.81, 19.3], [-3.55, -5.1, 21.03], [-1.84, -3.8, 21.02], [-1.73, -1.25, 21.22], [-1.74, -2.48, 22.92], [-3.74, -1.25, 22.83], [-3.36, -3.8, 23.04], [-3.59, -5.08, 24.61], [-1.47, -3.84, 25.11], [-1.86, -1.2, 24.48], [-3.59, -0.0, 6.96], [-5.39, -8.93, 6.69], [-5.39, -6.3, 6.69], [-5.39, -7.62, 8.35], [-7.18, -6.37, 8.53], [-7.18, -8.89, 8.53], [-7.19, -10.16, 10.4], [-5.39, -8.89, 10.32], [-5.39, -6.34, 10.32], [-5.39, -7.62, 12.11], [-7.19, -6.35, 12.11], [-7.19, -8.89, 12.11], [-3.59, 0.0, 13.91], [-5.39, -8.89, 13.91], [-5.39, -6.35, 13.91], [-5.39, -7.62, 15.7], [-7.19, -6.35, 15.7], [-7.19, -8.89, 15.7], [-3.59, 0.0, 17.5], [-5.39, -8.89, 17.5], [-5.39, -6.35, 17.5], [-5.39, -7.62, 19.3], [-7.19, -6.35, 19.3], [-7.19, -8.89, 19.3], [-7.22, -10.13, 21.04], [-5.41, -8.87, 21.08], [-5.41, -6.34, 21.08], [-5.36, -7.62, 22.88], [-7.13, -6.38, 22.92], [-7.12, -8.88, 22.92], [-3.55, -0.0, 24.51], [-5.29, -8.91, 24.92], [-5.29, -6.33, 24.91], [-7.18, -0.0, 6.96], [-8.98, -8.93, 6.69], [-8.98, -6.3, 6.69], [-8.98, -7.62, 8.35], [-3.59, -6.37, 8.53], [-3.59, -8.89, 8.53], [-3.59, -10.16, 10.4], [-8.98, -8.89, 10.32], [-8.98, -6.34, 10.32], [-8.98, -7.62, 12.11], [-3.59, -6.35, 12.11], [-3.59, -8.89, 12.11], [0.0, 0.0, 13.91], [-8.98, -8.89, 13.91], [-8.98, -6.35, 13.91], [-8.98, -7.62, 15.7], [-3.59, -6.35, 15.7], [-3.59, -8.89, 15.7], [0.0, 0.0, 17.5], [-8.98, -8.89, 17.5], [-8.98, -6.35, 17.5], [-8.98, -7.62, 19.3], [-3.59, -6.35, 19.3], [-3.59, -8.89, 19.3], [-10.73, -10.14, 21.03], [-8.96, -8.88, 21.13], [-8.96, -6.33, 21.12], [-9.01, -7.62, 23.05], [-3.66, -6.35, 22.87], [-3.67, -8.91, 22.87], [-7.17, -0.0, 24.59], [-9.05, -8.97, 24.59], [-9.05, -6.26, 24.6], [-1.78, -0.99, 43.32], [-7.66, -4.34, 43.71], [-7.89, -2.72, 42.31], [-4.36, -2.6, 42.27], [-6.13, -2.17, 41.08], [-2.54, -3.23, 40.92], [-6.07, -3.24, 39.05], [-2.49, -2.19, 38.86], [-4.25, -2.64, 37.68], [-7.88, -2.63, 37.65], [-8.36, -4.33, 36.41], [-7.15, -0.94, 36.22], [-7.16, -4.2, 34.41], [-1.18, -0.82, 34.23], [-7.89, -2.5, 32.99], [-4.24, -2.51, 32.96], [-2.49, -2.98, 31.79], [-6.07, -1.92, 31.62], [-2.55, -1.84, 29.77], [-6.14, -3.05, 29.62], [-4.39, -2.54, 28.47], [-7.92, -2.45, 28.44], [-0.36, -0.77, 27.22], [-1.6, -4.05, 27.04], [-5.37, -4.38, 43.32], [-4.07, -7.73, 43.71], [-4.29, -6.11, 42.31], [-7.96, -5.99, 42.27], [-2.54, -5.55, 41.08], [-6.14, -6.62, 40.92], [-2.48, -6.63, 39.05], [-6.08, -5.57, 38.86], [-7.84, -6.03, 37.68], [-4.29, -6.02, 37.65], [-4.76, -7.72, 36.41], [-3.56, -4.33, 36.22], [-3.57, -7.59, 34.41], [-4.78, -4.21, 34.23], [-4.29, -5.89, 32.99], [-7.83, -5.9, 32.96], [-6.08, -6.37, 31.79], [-2.48, -5.31, 31.58], [-6.11, -5.4, 29.67], [-2.48, -6.37, 29.54], [-7.95, -5.89, 28.3], [-4.29, -6.02, 28.31], [-3.95, -4.25, 27.22], [-5.31, -7.62, 26.55], [-8.96, -7.77, 43.32], [-4.07, -0.96, 43.71], [-7.89, -9.49, 42.31], [-4.36, -9.38, 42.27], [-6.13, -8.94, 41.08], [-9.73, -10.01, 40.92], [-6.07, -10.02, 39.05], [-9.67, -8.96, 38.86], [-4.25, -9.42, 37.68], [-7.88, -9.41, 37.65], [-4.76, -0.94, 36.41], [-7.15, -7.71, 36.22], [-3.57, -0.82, 34.41], [-8.37, -7.6, 34.23], [-7.89, -9.28, 32.99], [-4.24, -9.28, 32.96], [-9.67, -9.75, 31.77], [-6.08, -8.69, 31.6], [-9.69, -8.7, 29.69], [-6.11, -9.69, 29.53], [-4.38, -9.15, 28.34], [-7.89, -9.28, 28.26], [-7.65, -7.59, 27.0], [-5.19, -0.95, 27.04]], "relaxed_positions_A": [[-7.18, -5.08, 6.96], [-5.39, -3.85, 6.69], [-5.39, -1.22, 6.69], [-5.39, -2.54, 8.35], [-7.18, -1.28, 8.53], [-7.18, -3.81, 8.53], [-7.19, -5.08, 10.4], [-5.39, -3.81, 10.32], [-5.39, -1.26, 10.32], [-5.39, -2.54, 12.11], [-7.19, -1.27, 12.11], [-7.19, -3.81, 12.11], [-7.19, -5.08, 13.91], [-5.39, -3.81, 13.91], [-5.39, -1.27, 13.91], [-5.39, -2.54, 15.7], [-7.19, -1.27, 15.7], [-7.19, -3.81, 15.7], [-7.19, -5.08, 17.5], [-5.39, -3.81, 17.5], [-5.39, -1.27, 17.5], [-5.39, -2.54, 19.3], [-7.19, -1.27, 19.3], [-7.19, -3.81, 19.3], [-7.19, -5.11, 21.05], [-5.32, -3.73, 21.2], [-5.42, -1.18, 20.99], [-5.34, -2.6, 22.96], [-6.98, -1.33, 23.01], [-7.33, -3.88, 22.82], [-7.16, -5.1, 24.49], [-5.46, -3.89, 24.49], [-5.15, -1.23, 25.05], [-3.59, -5.08, 6.96], [-1.8, -3.85, 6.69], [-1.8, -1.22, 6.69], [-1.79, -2.54, 8.35], [-3.59, -1.28, 8.53], [-3.59, -3.81, 8.53], [-3.59, -5.08, 10.4], [-1.8, -3.81, 10.32], [-1.8, -1.26, 10.32], [-1.8, -2.54, 12.11], [-3.59, -1.27, 12.11], [-3.59, -3.81, 12.11], [-3.59, -5.08, 13.91], [-1.8, -3.81, 13.91], [-1.8, -1.27, 13.91], [-1.8, -2.54, 15.7], [-3.59, -1.27, 15.7], [-3.59, -3.81, 15.7], [-3.59, -5.08, 17.5], [-1.8, -3.81, 17.5], [-1.8, -1.27, 17.5], [-1.8, -2.54, 19.3], [-3.59, -1.27, 19.3], [-3.59, -3.81, 19.3], [-3.57, -5.09, 21.06], [-1.85, -3.73, 21.02], [-1.74, -1.2, 21.22], [-1.75, -2.51, 22.95], [-3.74, -1.29, 22.84], [-3.38, -3.85, 23.03], [-3.61, -5.1, 24.62], [-1.47, -3.8, 25.03], [-1.86, -1.19, 24.48], [-3.59, -0.0, 6.96], [-5.39, -8.93, 6.69], [-5.39, -6.3, 6.69], [-5.39, -7.62, 8.35], [-7.18, -6.37, 8.53], [-7.18, -8.89, 8.53], [-7.19, -10.16, 10.4], [-5.39, -8.89, 10.32], [-5.39, -6.34, 10.32], [-5.39, -7.62, 12.11], [-7.19, -6.35, 12.11], [-7.19, -8.89, 12.11], [-3.59, 0.0, 13.91], [-5.39, -8.89, 13.91], [-5.39, -6.35, 13.91], [-5.39, -7.62, 15.7], [-7.19, -6.35, 15.7], [-7.19, -8.89, 15.7], [-3.59, 0.0, 17.5], [-5.39, -8.89, 17.5], [-5.39, -6.35, 17.5], [-5.39, -7.62, 19.3], [-7.19, -6.35, 19.3], [-7.19, -8.89, 19.3], [-7.19, -10.13, 21.06], [-5.41, -8.81, 21.07], [-5.41, -6.25, 21.02], [-5.35, -7.66, 23.05], [-7.12, -6.42, 22.91], [-7.1, -8.93, 22.93], [-3.57, -0.02, 24.53], [-5.28, -8.89, 24.88], [-5.29, -6.35, 24.85], [-7.18, -0.0, 6.96], [-8.98, -8.93, 6.69], [-8.98, -6.3, 6.69], [-8.98, -7.62, 8.35], [-3.59, -6.37, 8.53], [-3.59, -8.89, 8.53], [-3.59, -10.16, 10.4], [-8.98, -8.89, 10.32], [-8.98, -6.34, 10.32], [-8.98, -7.62, 12.11], [-3.59, -6.35, 12.11], [-3.59, -8.89, 12.11], [0.0, 0.0, 13.91], [-8.98, -8.89, 13.91], [-8.98, -6.35, 13.91], [-8.98, -7.62, 15.7], [-3.59, -6.35, 15.7], [-3.59, -8.89, 15.7], [0.0, 0.0, 17.5], [-8.98, -8.89, 17.5], [-8.98, -6.35, 17.5], [-8.98, -7.62, 19.3], [-3.59, -6.35, 19.3], [-3.59, -8.89, 19.3], [-10.75, -10.13, 21.05], [-8.96, -8.82, 21.14], [-8.96, -6.28, 21.11], [-9.02, -7.63, 23.03], [-3.67, -6.4, 22.85], [-3.68, -8.96, 22.87], [-7.16, -0.04, 24.6], [-9.05, -8.97, 24.57], [-9.05, -6.25, 24.57], [-1.71, -0.99, 43.33], [-7.59, -4.34, 43.72], [-7.81, -2.71, 42.32], [-4.29, -2.6, 42.28], [-6.06, -2.16, 41.1], [-2.47, -3.23, 40.93], [-6.0, -3.24, 39.06], [-2.41, -2.18, 38.87], [-4.18, -2.64, 37.69], [-7.81, -2.63, 37.66], [-8.28, -4.32, 36.43], [-7.08, -0.93, 36.23], [-7.09, -4.2, 34.42], [-1.11, -0.82, 34.24], [-7.81, -2.5, 33.0], [-4.17, -2.5, 32.97], [-2.41, -2.96, 31.8], [-6.0, -1.91, 31.63], [-2.51, -1.84, 29.78], [-6.09, -3.04, 29.61], [-4.35, -2.52, 28.46], [-7.87, -2.47, 28.42], [-0.35, -0.76, 27.21], [-1.56, -4.05, 27.0], [-5.3, -4.38, 43.33], [-4.0, -7.72, 43.72], [-4.22, -6.1, 42.32], [-7.88, -5.98, 42.28], [-2.46, -5.55, 41.1], [-6.06, -6.61, 40.93], [-2.4, -6.63, 39.06], [-6.01, -5.57, 38.87], [-7.77, -6.02, 37.69], [-4.22, -6.02, 37.66], [-4.69, -7.71, 36.43], [-3.49, -4.32, 36.23], [-3.5, -7.59, 34.42], [-4.7, -4.2, 34.24], [-4.22, -5.88, 33.0], [-7.76, -5.89, 32.97], [-6.01, -6.35, 31.79], [-2.41, -5.3, 31.59], [-6.07, -5.4, 29.66], [-2.44, -6.34, 29.51], [-7.9, -5.89, 28.25], [-4.23, -6.0, 28.26], [-3.91, -4.21, 27.18], [-5.28, -7.62, 26.63], [-8.89, -7.76, 43.33], [-4.0, -0.95, 43.72], [-7.81, -9.49, 42.32], [-4.29, -9.37, 42.28], [-6.06, -8.94, 41.1], [-9.66, -10.0, 40.93], [-6.0, -10.01, 39.06], [-9.6, -8.95, 38.87], [-4.18, -9.41, 37.69], [-7.81, -9.4, 37.66], [-4.69, -0.94, 36.43], [-7.08, -7.71, 36.23], [-3.5, -0.81, 34.42], [-8.3, -7.59, 34.24], [-7.81, -9.27, 33.0], [-4.17, -9.28, 32.97], [-9.6, -9.73, 31.77], [-6.01, -8.68, 31.62], [-9.66, -8.68, 29.68], [-6.11, -9.68, 29.53], [-4.37, -9.16, 28.35], [-7.85, -9.27, 28.21], [-7.64, -7.58, 26.94], [-5.19, -0.93, 27.03]], "largest_force_eV_per_A": 0.067}, "run_times": ["structure search with the learned potential PET-MAD and D3 (204 atoms): 580 s on 16 vCPUs (AMD EPYC).", "r²SCAN+rVV10 potentials and edges of a bulk crystal in our DFT code, 2 runs (3 to 24 atoms): 3 to 7 s each on 16 vCPUs (AMD EPYC).", "HSE06 band edges of a bulk crystal in our DFT code (3 atoms): 7 s on 16 vCPUs (Intel Xeon).", "HSE06 band edges of a bulk crystal in our DFT code (24 atoms): 18 s on 60 vCPUs (AMD EPYC).", "r²SCAN+rVV10 relaxation of a slab in our DFT code, 3 runs (72 to 204 atoms): 73 to 845 s each on 16 vCPUs (AMD EPYC, Intel Xeon).", "r²SCAN+rVV10 single point of a slab in our DFT code, 3 runs (72 to 204 atoms): 35 to 232 s each on 16 vCPUs (AMD EPYC)."]}